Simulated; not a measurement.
{"formula": "La3ScAs5", "space_group": "P6_3/mcm", "property": "orbital make-up of the electronic states", "method": {"name": "r²SCAN, with Löwdin's projections of the states", "program": "our DFT code", "known_error": "In our tests on 61 crystals, our DFT code and VASP agreed within 0.05 eV on a centre and 1 point on a share nine times in ten, but another choice of orbitals often changes a share by 10 to 60% of itself, and typically moves a centre by 0.1 eV, or by 0.3 for an early metal's d and 0.7 for a metal's p."}, "notes": ["Our DFT code projects the states on free atoms' orbitals, made orthogonal by Löwdin's method, and our own script averages over energy, so counts and shares are approximate.", "A shell's centre is the mean energy of the middle 80% of its filled states, over all its element's atoms, and its marks are the means around their 10% and 90% points. Its count includes its share of the bonds, so a formally empty shell has one too.", "Energies are from the Fermi level, and states are counted down to −12 eV, or −17 for La 5d, Sc 3d, As 4s and As 4p. A shell may have gaps between its marks, so its centre is a mean and needn't be a level. Weight in a distant band can pull a mark far out, and the centre too.", "Densities of states are of both spins, and are converged to about 5%, except beside narrow peaks and in dips. Those at the Fermi level are averaged over about 0.1 eV, so beside a steep edge they take in its tail.", "The rest of the states lies in shells that aren't named, such as most elements' outer s, or in no orbital, as between the atoms. Most metals' empty p shells aren't projected on, so their neighbours' counts and shares take in part of that weight.", "The d shells of La and Sc are wide enough to take in part of the neighbours' states, so their weight in the filled states and at the Fermi level can be too high.", "The f shell of La is empty in the free atom, so its count is mixed in from other states, and its weight in the filled states and at the Fermi level depends much on the projection."], "values": {"filled_shells": {"La 5d": {"electrons_per_atom": 2.0, "centre_eV": null, "lower_mark_eV": null, "upper_mark_eV": -0.8}, "La 4f": {"electrons_per_atom": 0.2, "centre_eV": -1.27, "lower_mark_eV": -4.4, "upper_mark_eV": -0.3}, "Sc 3d": {"electrons_per_atom": 1.8, "centre_eV": null, "lower_mark_eV": null, "upper_mark_eV": -0.7}, "As 4s": {"electrons_per_atom": 1.6, "centre_eV": -10.04, "lower_mark_eV": -10.7, "upper_mark_eV": -8.3}, "As 4p": {"electrons_per_atom": 3.7, "centre_eV": -2.02, "lower_mark_eV": -3.9, "upper_mark_eV": -0.6}}, "states_at_the_fermi_level_per_eV_per_atom": 0.26, "mean_states_per_eV_per_atom_in_ranges_from_the_fermi_level": {"−1.5 to 0 eV": 0.73, "−0.3 to 0 eV": 0.36, "0 to 0.3 eV": 0.29, "0 to 1.5 eV": 0.19}, "shares_at_the_fermi_level_percent": {"As 4p": 72, "La 5d": 10, "La 4f": 7, "Sc 3d": 5, "As 4s": 2, "the rest": 3}, "states_at_the_fermi_level_per_eV_per_atom_of_its_element": {"La 5d": 0.082, "La 4f": 0.058, "Sc 3d": 0.11, "As 4s": 0.009, "As 4p": 0.34}}, "structure": {"cell": {"a": 9.08, "c": 6.066}, "sites": [["La", "6g", 0.3807, 0, 0.25], ["Sc", "2b", 0, 0, 0], ["As", "4d", "1/3", "2/3", 0], ["As", "6g", 0.7492, 0, 0.25]], "relaxed_in": "r²SCAN", "starting_structure": "a guess, made by putting other elements into another crystal's structure, and relaxing or resizing it with learned potentials"}, "ground_state": {"method": "r²SCAN", "program": "our DFT code", "energy_above_hull_meV_per_atom": 97, "magnetic_order": "none"}, "notes_on_the_results": {"notes": ["Part of La 5d lies far down, among the s bands, which pull its lower mark down to −9.8 eV, and can pull its centre too, which comes out at −2.84 eV, so neither is given as a value.", "Part of Sc 3d lies far down, among the s bands, which pull its lower mark down to −7.2 eV, and can pull its centre too, which comes out at −2.10 eV, so neither is given as a value.", "Within 1.5 eV of the Fermi level the density of states, per eV and atom and averaged over about 0.1 eV, is highest (1.20) at −0.95 eV. It stays above half of that from −2.73 to −0.68 eV, which reaches beyond those 1.5 eV. Within 1.5 eV of the Fermi level it is lowest (0.056) at +1.30 eV."]}, "run_times": {"this_property": ["Our DFT code, r²SCAN single point with density of states (18 atoms, 150 k-points, 891-point k-mesh for the density of states): 29 s on 16 vCPUs (AMD EPYC)."]}}